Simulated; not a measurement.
{"material": "F-43m ZnSe(110) on P-4m2 HgCdTe₂(100) [zincblende (110)]", "family": "junctions of semiconductors and insulators", "design": {"substrate": "HgCdTe2", "film": "ZnSe", "fit": 1}, "method": "One abrupt interface between two stoichiometric slabs in vacuum, at 0 K, with the film strained to the substrate. Indices are on the axes of each space group's standard setting. Each crystal was relaxed beforehand in r²SCAN+rVV10 in VASP. The learned potential PET-MAD ranked its faces and endings, and with D3 chose the arrangement, and but for magnetic metals and some other magnets set the film's thinning and inner displacements and each slab's far face, which DFT holds as they are. r²SCAN+rVV10 in our DFT code (PAW, 480 eV, dipole correction) relaxed up to 6 Å on each side of the interface, and the same atoms of each slab alone, for up to three pairs of endings. The values are those of the pair with the highest work of separation less the cost of its two cuts, which is the potential's less what the bare slabs gain in DFT. Band edges are those of the unstrained bulk crystals in HSE06, plus any spin–orbit shift from r²SCAN in VASP, lined up by the atoms' potentials in each slab's middle, and followed to the interface along any field there.", "check_against_measurements": {"summary": "The valence offsets were compared with published measurements on 103 pairs, whatever face was measured, and the conduction offsets on 40, many of them derived from measured gaps. They were 0.91 and 0.93 eV off (root mean square). Half of the valence offsets were within 0.38 eV, but 19 missed by over 1 eV, and the worst by 3.9 eV. Sorted afterwards, those with a face that is said to be made neutral by a partly filled plane, or with a warning of a field, did no better than predicting no change, and those with a gap of over 6 eV were about 1.2 eV off. The work and the dipole are unchecked. About a fifth of the library was added after this comparison: most of its magnets, ordered alloys and semimetals, every crystal of over 24 atoms, and those with Pr, Nd or a noble gas.", "properties": {"valence offset": {"bar": "missed, with a mean error in a change of 0.92 eV, against a bar of 0.35 and 1.76 for predicting no change", "least_change_taken_as_resolved": "0.95 eV"}, "conduction offset": {"bar": "missed, with a mean error in a change of 0.70 eV, against a bar of 0.35 and 1.42 for predicting no change", "least_change_taken_as_resolved": "0.95 eV"}}}, "known_limit": "Our DFT code often warns that a k-mesh, which is shifted off Γ, lacks the crystal's symmetry. For 107 bulk crystals with that warning, the HSE06 gaps were within 0.1 eV of VASP's. Its effect on the slabs is untested.", "warnings": ["Spin–orbit coupling may close or invert HgCdTe₂'s gap, which these edges don't allow for, so they may be out by a few tenths of an eV.", "Under this face, HgCdTe₂'s ordered cell has planes with unlike shares of Hg and Cd, where a random alloy's are alike. So its bare levels and the values belong to this ordering and ending, and needn't be the alloy's.", "HgCdTe₂ is a small ordered cell, which stands for a crystal whose mixed atoms are usually disordered. Its gap and band edges may differ from a random one's by a few tenths of an eV.", "Nothing tests how far the two crystals would react in time, or whether this interface could be grown. Other faces, endings or oxygen contents can give very different values."], "substrate": {"formula": "HgCdTe2", "space_group": "P-4m2", "lattice_lengths_A": [4.609, 4.609, 6.555], "face": "(100)", "cells_in_the_ending": 1, "outer_planes_before_relaxing": "CdTe, HgTe at 2.3 Å", "on_the_relaxed_bare_face": "each element's outermost atom lies at a depth of 0.0 Å for Te, 0.8 Å for Cd and 2.4 Å for Hg", "hse06_gap_eV": 0.43, "r2scan_rvv10_gap_without_spin_orbit_coupling_eV": 0.29, "spin_orbit_coupling_included": true, "bare_ionisation_energy_eV": 5.1, "bare_electron_affinity_eV": 4.67}, "film": {"formula": "ZnSe", "space_group": "F-43m", "lattice_lengths_A": [5.645, 5.645, 5.645], "face": "(110)", "cells_in_the_ending": 1, "outer_planes_before_relaxing": "ZnSe, ZnSe at 2.0 Å", "on_the_relaxed_bare_face": "each element's outermost atom lies at a depth of 0.0 Å for Se and 0.6 Å for Zn", "note": "The lattice lengths are the unstrained crystal's, and the bare levels the strained film's.", "hse06_gap_eV": 2.34, "r2scan_rvv10_gap_without_spin_orbit_coupling_eV": 1.87, "spin_orbit_coupling_included": true, "bare_ionisation_energy_eV": 6.16, "bare_electron_affinity_eV": 3.82}, "fit": "4 cells of ZnSe(110) on 3 of HgCdTe₂(100), with [1-10] along [011], in 90.6 Å² and 140 atoms; the film is strained by +0.6% and +0.0% in the plane and −0.1% along its normal", "values": {"valence_offset_eV": -0.78, "conduction_offset_eV": 1.13, "work_of_separation_J_per_m2": 0.16, "shortest_distance_across_A": 2.73, "interface_dipole_eV": 0.28, "alignment": "straddling (type I), with the lower conduction edge in HgCdTe₂ and the higher valence edge in HgCdTe₂"}, "standard_errors": {"valence_offset_eV": 0.03, "conduction_offset_eV": 0.03, "interface_dipole_eV": 0.08, "shortest_distance_across_A": 0.41}, "definitions": {"valence_offset_eV": "The film's valence edge less the substrate's.", "conduction_offset_eV": "The film's conduction edge less the substrate's.", "work_of_separation_J_per_m2": "The energy to part the interface into two relaxed slabs, with the film still strained.", "shortest_distance_across_A": "The shortest distance between an atom of the substrate and one of the film.", "interface_dipole_eV": "How far joining raises the film's levels against the substrate's, from where a common vacuum level puts them.", "standard_errors": "Rough allowances for tied endings, a field in a slab, charge in r²SCAN's bands or a semimetal's gap on the k-mesh. They aren't statistical, and leave out the method's own error."}, "search": ["the learned potential PET-MAD, with D3's dispersion, relaxed 32 placings of 2 pairs of endings, and has a work of separation of 0.20 J/m² for this one", "HgCdTe₂ ends, before relaxing and in one cell of its face, in CdTe, HgTe at 2.3 Å", "ZnSe ends, before relaxing and in one cell of its face, in ZnSe, ZnSe at 2.0 Å", "HgCdTe₂'s indices are on its ordered cell's axes, and its (100) is the (110) face of its parent zincblende"], "other_endings": ["in the same DFT with HgCdTe₂ ending in HgTe, CdTe at 2.3 Å, which ranks 0.01 J/m² behind: valence offset −0.84 eV, conduction offset +1.07 eV, dipole +0.11 eV and work of separation 0.16 J/m², with a bare ionisation energy of 5.21 eV for HgCdTe₂ and Se–Te nearest across (its joined cell's furthest atom, of Hg, moved 0.78 Å)", "another pair of endings ties with the first, in this ranking or in the potential's alone, so its values could have come first"], "bonding": "shortest distance across 2.73 Å (Zn–Te, the film's atom first); contacts within 1.17 times their covalent radii and 0.7 Å of both atoms' shortest: Zn–Te 2.2 per nm² at 2.73 Å, Se–Cd 2.2 per nm² at 2.85–2.87 Å", "structure": {"cell_A": [[4.609, 6.555, 0.0], [-9.218, 6.555, 0.0], [0.0, 0.0, 56.0]], "symbols": "Hg Te Cd Te Hg Te Cd Te Hg Te Cd Te Hg Te Cd Te Hg Te Cd Te Hg Te Cd Te Hg Te Cd Te Hg Te Cd Te Hg Te Cd Te Hg Te Cd Te Hg Te Cd Te Hg Te Cd Te Hg Te Cd Te Hg Te Cd Te Hg Te Cd Te Zn Se Zn Se Zn Se Zn Se Zn Se Zn Se Zn Se Zn Se Zn Se Zn Se Zn Se Zn Se Zn Se Zn Se Zn Se Zn Se Zn Se Zn Se Zn Se Zn Se Zn Se Zn Se Zn Se Zn Se Zn Se Zn Se Zn Se Zn Se Zn Se Zn Se Zn Se Zn Se Zn Se Zn Se Zn Se Zn Se Zn Se Zn Se Zn Se Zn Se", "substrate_atoms": 60, "positions_from_the_learned_potential_A": [[-4.61, 6.11, 7.97], [-2.31, 11.33, 7.17], [-2.3, 9.91, 9.61], [-4.61, 8.26, 9.71], [-4.61, 6.56, 11.99], [-2.3, 11.46, 11.99], [-2.3, 9.83, 14.3], [-4.61, 8.2, 14.3], [-4.61, 6.56, 16.6], [-2.3, 11.46, 16.6], [-2.3, 9.83, 18.9], [-4.61, 8.2, 18.9], [-4.61, 6.56, 21.21], [-2.3, 11.46, 21.21], [-2.3, 9.83, 23.51], [-4.61, 8.2, 23.51], [-4.31, 6.46, 25.68], [-6.82, 4.96, 25.78], [-2.65, 10.03, 28.1], [-4.5, 7.94, 27.99], [-4.61, 12.66, 7.97], [2.3, 4.78, 7.17], [2.31, 3.36, 9.61], [0.0, 1.7, 9.71], [0.0, 0.0, 11.99], [2.3, 4.91, 11.99], [2.3, 3.28, 14.3], [-0.0, 1.65, 14.3], [0.0, 0.0, 16.6], [2.3, 4.91, 16.6], [2.3, 3.28, 18.9], [-0.0, 1.65, 18.9], [0.0, 0.0, 21.21], [2.3, 4.91, 21.21], [2.3, 3.28, 23.51], [-0.0, 1.65, 23.51], [-9.13, 6.51, 25.79], [2.26, 5.06, 25.77], [-6.76, 9.4, 27.38], [0.22, 1.47, 28.31], [-0.0, 6.11, 7.97], [-2.31, 4.78, 7.17], [-2.3, 3.36, 9.61], [0.0, 8.26, 9.71], [0.0, 6.56, 11.99], [-2.3, 4.91, 11.99], [-2.3, 3.28, 14.3], [0.0, 8.2, 14.3], [0.0, 6.56, 16.6], [-2.3, 4.91, 16.6], [-2.3, 3.28, 18.9], [0.0, 8.2, 18.9], [0.0, 6.56, 21.21], [-2.3, 4.91, 21.21], [-2.3, 3.28, 23.51], [0.0, 8.2, 23.51], [-0.21, 6.6, 25.85], [-2.22, 4.63, 26.0], [-2.29, 2.74, 28.22], [-0.36, 8.33, 28.1], [-1.6, 10.53, 48.2], [-4.14, 4.97, 48.83], [-5.4, 10.78, 46.77], [-3.09, 11.6, 46.67], [-1.93, 10.77, 44.67], [-1.93, 8.31, 44.72], [-5.4, 10.77, 42.71], [-3.09, 11.6, 42.71], [-1.94, 10.77, 40.71], [-1.94, 8.32, 40.71], [-5.4, 10.77, 38.72], [-3.09, 11.6, 38.72], [-1.94, 10.77, 36.73], [-1.94, 8.32, 36.73], [-5.38, 10.78, 34.77], [-3.06, 11.57, 34.67], [-1.95, 10.7, 32.63], [-1.91, 8.25, 32.58], [-5.16, 10.6, 31.28], [-3.06, 11.46, 30.53], [3.01, 7.25, 48.2], [0.47, 1.69, 48.83], [-0.79, 7.5, 46.77], [1.52, 8.32, 46.67], [2.68, 7.49, 44.67], [2.68, 5.03, 44.72], [-0.79, 7.49, 42.71], [1.52, 8.32, 42.71], [2.67, 7.49, 40.71], [2.67, 5.04, 40.71], [-0.79, 7.49, 38.72], [1.52, 8.32, 38.72], [2.67, 7.49, 36.73], [2.67, 5.04, 36.73], [-0.84, 7.5, 34.68], [1.46, 8.34, 34.8], [2.75, 7.56, 32.92], [2.63, 5.12, 32.83], [-0.52, 7.4, 30.64], [1.73, 8.34, 30.91], [-3.91, 7.25, 48.2], [-1.84, 8.24, 48.83], [-7.71, 7.5, 46.77], [-5.4, 8.32, 46.67], [-4.23, 7.49, 44.67], [-4.23, 5.03, 44.72], [-7.7, 7.49, 42.71], [-5.4, 8.32, 42.71], [-4.24, 7.49, 40.71], [-4.25, 5.04, 40.71], [-7.7, 7.49, 38.72], [-5.4, 8.32, 38.72], [-4.24, 7.49, 36.73], [-4.25, 5.04, 36.73], [-7.66, 7.48, 34.75], [-5.37, 8.33, 34.77], [-4.25, 7.54, 32.76], [-4.3, 5.09, 32.79], [-7.85, 7.39, 30.69], [-5.58, 8.33, 30.92], [0.7, 3.97, 48.2], [2.77, 4.97, 48.83], [-3.1, 4.22, 46.77], [-0.79, 5.04, 46.67], [0.37, 4.21, 44.67], [0.38, 1.75, 44.72], [-3.09, 4.21, 42.71], [-0.79, 5.04, 42.71], [0.36, 4.21, 40.71], [0.36, 1.76, 40.71], [-3.09, 4.21, 38.72], [-0.79, 5.04, 38.72], [0.36, 4.21, 36.73], [0.36, 1.76, 36.73], [-3.09, 4.23, 34.76], [-0.78, 5.03, 34.69], [0.34, 4.22, 32.64], [0.41, 1.75, 32.75], [-2.71, 4.11, 31.35], [-0.66, 4.96, 30.53]], "relaxed_positions_A": [[-4.61, 6.11, 7.97], [-2.31, 11.33, 7.17], [-2.3, 9.91, 9.61], [-4.61, 8.26, 9.71], [-4.61, 6.56, 11.99], [-2.3, 11.46, 11.99], [-2.3, 9.83, 14.3], [-4.61, 8.2, 14.3], [-4.61, 6.56, 16.6], [-2.3, 11.46, 16.6], [-2.3, 9.83, 18.9], [-4.61, 8.2, 18.9], [-4.61, 6.56, 21.21], [-2.3, 11.46, 21.21], [-2.3, 9.83, 23.51], [-4.61, 8.2, 23.51], [-4.22, 6.5, 25.69], [-6.77, 4.98, 25.76], [-2.67, 10.06, 28.07], [-4.45, 7.9, 28.02], [-4.61, 12.66, 7.97], [2.3, 4.78, 7.17], [2.31, 3.36, 9.61], [0.0, 1.7, 9.71], [0.0, 0.0, 11.99], [2.3, 4.91, 11.99], [2.3, 3.28, 14.3], [0.0, 1.65, 14.3], [0.0, 0.0, 16.6], [2.3, 4.91, 16.6], [2.3, 3.28, 18.9], [0.0, 1.65, 18.9], [0.0, 0.0, 21.21], [2.3, 4.91, 21.21], [2.3, 3.28, 23.51], [0.0, 1.65, 23.51], [-9.11, 6.48, 25.78], [2.28, 5.03, 25.79], [-6.7, 9.33, 27.37], [0.24, 1.46, 28.31], [-0.0, 6.11, 7.97], [-2.31, 4.78, 7.17], [-2.3, 3.36, 9.61], [0.0, 8.26, 9.71], [0.0, 6.56, 11.99], [-2.3, 4.91, 11.99], [-2.3, 3.28, 14.3], [0.0, 8.2, 14.3], [0.0, 6.56, 16.6], [-2.3, 4.91, 16.6], [-2.3, 3.28, 18.9], [0.0, 8.2, 18.9], [0.0, 6.56, 21.21], [-2.3, 4.91, 21.21], [-2.3, 3.28, 23.51], [0.0, 8.2, 23.51], [-0.24, 6.58, 25.83], [-2.2, 4.58, 26.0], [-2.3, 2.64, 28.23], [-0.38, 8.32, 28.08], [-1.61, 10.55, 48.22], [-4.15, 4.99, 48.84], [-5.41, 10.8, 46.78], [-3.1, 11.62, 46.68], [-1.94, 10.79, 44.69], [-1.94, 8.33, 44.73], [-5.41, 10.79, 42.72], [-3.1, 11.62, 42.72], [-1.95, 10.79, 40.73], [-1.95, 8.34, 40.73], [-5.41, 10.79, 38.73], [-3.1, 11.62, 38.73], [-1.95, 10.79, 36.74], [-1.95, 8.34, 36.74], [-5.38, 10.8, 34.78], [-3.07, 11.59, 34.68], [-1.96, 10.71, 32.62], [-1.91, 8.27, 32.58], [-5.17, 10.63, 31.3], [-3.07, 11.48, 30.53], [3.0, 7.27, 48.22], [0.46, 1.71, 48.84], [-0.8, 7.52, 46.78], [1.51, 8.34, 46.68], [2.67, 7.51, 44.69], [2.67, 5.05, 44.73], [-0.8, 7.51, 42.72], [1.51, 8.34, 42.72], [2.66, 7.51, 40.73], [2.66, 5.06, 40.73], [-0.8, 7.51, 38.73], [1.51, 8.34, 38.73], [2.66, 7.51, 36.74], [2.66, 5.06, 36.74], [-0.85, 7.51, 34.69], [1.45, 8.37, 34.81], [2.73, 7.58, 32.92], [2.61, 5.15, 32.85], [-0.52, 7.41, 30.65], [1.71, 8.4, 30.91], [-3.92, 7.27, 48.22], [-1.85, 8.26, 48.84], [-7.72, 7.52, 46.78], [-5.41, 8.34, 46.68], [-4.24, 7.51, 44.69], [-4.24, 5.05, 44.73], [-7.71, 7.51, 42.72], [-5.41, 8.34, 42.72], [-4.25, 7.51, 40.73], [-4.26, 5.06, 40.73], [-7.71, 7.51, 38.73], [-5.41, 8.34, 38.73], [-4.25, 7.51, 36.74], [-4.26, 5.06, 36.74], [-7.67, 7.49, 34.75], [-5.38, 8.36, 34.79], [-4.26, 7.56, 32.76], [-4.31, 5.11, 32.79], [-7.84, 7.41, 30.72], [-5.6, 8.37, 30.95], [0.69, 3.99, 48.22], [2.76, 4.99, 48.84], [-3.11, 4.24, 46.78], [-0.8, 5.06, 46.68], [0.37, 4.23, 44.69], [0.37, 1.78, 44.73], [-3.1, 4.24, 42.72], [-0.8, 5.06, 42.72], [0.35, 4.24, 40.73], [0.35, 1.78, 40.73], [-3.1, 4.24, 38.73], [-0.8, 5.06, 38.73], [0.35, 4.24, 36.74], [0.35, 1.78, 36.74], [-3.1, 4.25, 34.77], [-0.79, 5.05, 34.71], [0.33, 4.24, 32.65], [0.39, 1.77, 32.78], [-2.7, 4.18, 31.34], [-0.64, 4.99, 30.54]], "largest_force_eV_per_A": 0.028}, "run_times": ["structure search with the learned potential PET-MAD and D3 (140 atoms): 288 s on 16 vCPUs (AMD EPYC).", "r²SCAN+rVV10 potentials and edges of a bulk crystal in our DFT code, 2 runs (2 to 4 atoms): 4 to 5 s each on 16 vCPUs (AMD EPYC, Intel Xeon).", "HSE06 band edges of a bulk crystal in our DFT code, 2 runs (2 to 4 atoms): 6 to 8 s each on 16 vCPUs (AMD EPYC).", "r²SCAN+rVV10 relaxation of a slab in our DFT code, 5 runs (60 to 140 atoms): 44 to 711 s each on 16 vCPUs (AMD EPYC, Intel Xeon).", "r²SCAN+rVV10 single point of a slab in our DFT code, 5 runs (60 to 140 atoms): 56 to 287 s each on 16 vCPUs (AMD EPYC)."]}